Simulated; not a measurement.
{"formula": "Hf4RhIn", "space_group": "P4/mmm", "property": "plasma frequency and Fermi velocity", "method": {"name": "r²SCAN", "program": "The DFT code and BoltzTraP2 26.3.1", "known_error": "In our tests on 28 metals, its plasma frequencies missed the measured ones by 13% in the median and were mostly too high, most of all in the magnets Fe and FeSn, at 1.7 and 2.6 times the measured."}, "notes": ["BoltzTraP2 interpolated the bands from 408 irreducible k-points. The sums over the Fermi surface are at 300 K, without spin–orbit coupling. The plasma frequency is Drude's, unscreened. All electrons are taken to have one mean free path λ, which isn't calculated. Correlations that make electrons heavier are left out."], "structure": {"cell": {"a": 3.248, "c": 11.594}, "sites": [["Hf", "2g", 0, 0, 0.3181], ["Hf", "2h", 0.5, 0.5, 0.1418], ["Rh", "1a", 0, 0, 0], ["In", "1d", 0.5, 0.5, 0.5]], "relaxed_in": "r²SCAN", "starting_structure": "a guess, made by putting other elements into another crystal's structure, and relaxing or resizing it with learned potentials"}, "values": {"plasma_frequency_eV": 3.81, "rms_fermi_velocity_1e5_m_per_s": 4.51, "resistivity_times_mean_free_path_1e-16_ohm_m2": 16.4, "lowest_plasma_frequency_eV": 2.24, "highest_plasma_frequency_eV": 4.4, "resistivity_times_mean_free_path_along_best_axis_1e-16_ohm_m2": 12.5, "resistivity_times_mean_free_path_along_worst_axis_1e-16_ohm_m2": 45.0}, "ground_state": {"method": "r²SCAN", "program": "dft", "energy_above_hull_meV_per_atom": 0, "magnetic_order": "none"}, "notes_on_the_results": {"notes": ["The plasma frequency is 4.40 eV in the ab plane and 2.24 along c, with a root mean square of 3.81. On their own k-mesh, these sums have 0.56 states per eV and atom at the Fermi level.", "The resistivity times λ is 12.5 × 10⁻¹⁶ Ω m² in the ab plane and 45.0 along c, with a harmonic mean of 16.4."]}, "run_times": {"this_property": ["r²SCAN single point with band energies, 2 runs (6 atoms, 392 k-points): 17 s (bands at 72 k-points) and 25 s (bands at 164 k-points) on 4 vCPUs (AMD EPYC).", "r²SCAN single point with band energies, 3 runs (6 atoms, 392 k-points): from 12 s (bands at 320 k-points) to 19 s (bands at 408 k-points) on 16 vCPUs (AMD EPYC), summing to 44 s.", "BoltzTraP2, band interpolation and Boltzmann transport, 3 runs (6 atoms): from 4 s (4 bands, 72 irreducible k-points) to 5 s (5 bands, 408 irreducible k-points) on 4 vCPUs (AMD EPYC), summing to 14 s.", "Together these used 15 vCPU-minutes."]}}